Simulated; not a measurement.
{"property": "segregation of a dopant, solute or vacancy to a planar fault", "host": "ZnO", "host_structure": "wurtzite", "fault": "I1 stacking fault on (0 0 0 1)", "guest": "P on a site of O, at a charge of −1", "series": ["Guests on sites of O at the I1 stacking fault on (0 0 0 1) in wurtzite ZnO"], "definition": "A segregation energy is that of the cell with the guest at a site, less that with it at the reference, 11.4 Å from the fault's middle. A negative one means that the fault binds the guest. The cell has a uniform background of opposite charge, and no free carriers. The record is for this charge alone, which needn't be the stable one. The fault is polar: in r²SCAN an electron's potential energy steps by −0.082 eV across it, as the height rises towards the cation face. So a negative guest lies 0.082 eV higher anywhere below the fault, until free carriers screen the step. Its energies are shifted to count from the crystal on the other side, with the repeated cell's own field taken out. Every method takes r²SCAN's step, so they agree more than they otherwise would.", "method": "r²SCAN, with plane waves and PAW, in a fixed periodic cell of 216 sites, in which the faults lie 23 Å apart and the guest 11.2 Å from its images. The learned potential PET-MAD, which knows no charge, relaxed 24 starts, with the guest or its neighbours pushed off each site. r²SCAN relaxed every atom, from each ideal site, shaken and without symmetry. The plane waves faded out smoothly about a cutoff of 540 eV, with Gaussian smearing of 0.01 eV, and energies are taken to zero width. The k-mesh was 2×2×1, shifted off Γ. The DFT code's search for lower electronic states ran on each final structure, and included magnetic ones. HSE06 and PBEsol repeated the main sites as single points on r²SCAN's structures, at 510 and 510 eV. The structures were scaled by 0.999 for PBEsol, which brings the pure host to that functional's own volume. There is no spin–orbit coupling, and no vibration or temperature. Neighbours are listed out to 2.40 Å, or to 1.22 times the nearest one's distance if that is more.", "known_errors": "No segregation energy has been checked against a measurement. Wider or longer cells moved ten guests' energies by 0.003 eV (3%) on average, and at most by 0.019. A search with about three times the starts, and harder shakes, changed one of 32 cases drawn at random by over 0.01 eV: an interstitial H, by 0.08. None of those guests had a lone pair.", "segregation_energy_on_the_site_nearest_the_fault's_middle_eV": {"r2SCAN": -0.049, "HSE06": -0.064, "PBEsol": -0.037}, "agreement": "The methods agree on the sign. They span 0.027, or 54% of their mean size.", "sites": [{"height_ang": 0.99, "segregation_energy_eV": {"r2SCAN": -0.049, "HSE06": -0.064, "PBEsol": -0.037}, "r2SCAN": {"without_the_guest": {"stacking": "cubic", "neighbours_ang": "3 Zn at 1.971, 1 Zn at 1.983", "bader_charge_e": -1.29}, "neighbours_ang": "3 Zn at 2.206, 1 Zn at 2.218", "move_off_the_site_ang": 0.0, "bader_charge_e": -0.98, "gap_on_a_mesh_that_misses_the_band_edges_eV": 0.95}}, {"height_ang": -1.62, "segregation_energy_eV": {"r2SCAN": -0.01, "HSE06": -0.007, "PBEsol": 0.0}, "r2SCAN": {"without_the_guest": {"stacking": "hexagonal", "neighbours_ang": "3 Zn at 1.971, 1 Zn at 1.978", "bader_charge_e": -1.29}, "neighbours_ang": "3 Zn at 2.206, 1 Zn at 2.220", "move_off_the_site_ang": 0.03, "bader_charge_e": -0.97, "gap_on_a_mesh_that_misses_the_band_edges_eV": 0.91}}, {"height_ang": 3.6, "segregation_energy_eV": {"r2SCAN": -0.001}, "r2SCAN": {"without_the_guest": {"stacking": "hexagonal", "neighbours_ang": "3 Zn at 1.971, 1 Zn at 1.978", "bader_charge_e": -1.29}, "neighbours_ang": "3 Zn at 2.206, 1 Zn at 2.217", "move_off_the_site_ang": 0.01, "bader_charge_e": -1.0, "gap_on_a_mesh_that_misses_the_band_edges_eV": 0.96}}, {"height_ang": -4.23, "segregation_energy_eV": {"r2SCAN": 0.089}, "r2SCAN": {"without_the_guest": {"stacking": "hexagonal", "neighbours_ang": "3 Zn at 1.971, 1 Zn at 1.978", "bader_charge_e": -1.29}, "neighbours_ang": "3 Zn at 2.206, 1 Zn at 2.218", "move_off_the_site_ang": 0.0, "bader_charge_e": -0.99, "gap_on_a_mesh_that_misses_the_band_edges_eV": 0.86}}, {"height_ang": -9.44, "segregation_energy_eV": {"r2SCAN": 0.083}, "r2SCAN": {"without_the_guest": {"stacking": "hexagonal", "neighbours_ang": "3 Zn at 1.971, 1 Zn at 1.978", "bader_charge_e": -1.29}, "neighbours_ang": "3 Zn at 2.206, 1 Zn at 2.218", "move_off_the_site_ang": 0.01, "bader_charge_e": -0.99, "gap_on_a_mesh_that_misses_the_band_edges_eV": 0.87}}, {"height_ang": 11.42, "role": "the reference", "stands_at_eV": 0.0, "r2SCAN": {"without_the_guest": {"stacking": "hexagonal", "neighbours_ang": "3 Zn at 1.971, 1 Zn at 1.978", "bader_charge_e": -1.29}, "neighbours_ang": "3 Zn at 2.206, 1 Zn at 2.218", "move_off_the_site_ang": 0.01, "bader_charge_e": -0.99, "gap_on_a_mesh_that_misses_the_band_edges_eV": 0.89}}], "clean_fault_r2SCAN": {"energy_mJ_per_m2": 34.0, "expansion_along_the_normal_ang": 0.012, "volume_for_each_site_ang3": 11.82}, "perfect_crystal_r2SCAN": {"space_group": "P6_3mc (186)", "unstrained_cell_to_which_the_indices_refer": {"a_ang": 3.236, "b_ang": 3.236, "c_ang": 5.212, "alpha": 90.0, "beta": 90.0, "gamma": 120.0}, "bulk_modulus_at_fixed_shape_and_sites_GPa": 150, "unstrained_gap_eV": 1.26}, "structures_r2SCAN": {"about": "The atoms are those nearest the guest, in Å from it, with z along the fault's normal.", "cell_ang": [[9.707, -5.604, 0.0], [0.0, 11.208, 0.0], [-1.618, 0.934, 23.465]], "at_a_height_of_0.99_ang": ["P 0.000 0.000 0.000", "Zn -0.001 -2.090 0.705", "Zn 1.810 1.045 0.705", "Zn -1.811 1.044 0.705", "Zn -0.001 0.000 -2.218", "Zn -0.001 0.000 3.086", "O 1.691 0.976 2.714", "O -1.692 0.976 2.713", "O -0.001 -1.953 2.714", "O 1.677 -0.969 -2.731", "O 0.000 1.937 -2.732", "O -1.678 -0.969 -2.732", "O 1.666 -2.920 0.011", "O -1.696 2.902 0.010", "O 1.696 2.903 0.010", "O 3.362 0.017 0.010", "O -1.667 -2.921 0.010", "O -3.363 0.017 0.010"], "at_the_reference": ["P 0.000 0.000 0.000", "Zn -1.806 1.042 0.719", "Zn -0.001 -2.085 0.720", "Zn 1.806 1.043 0.720", "Zn -0.001 0.001 -2.218", "Zn 0.000 0.001 3.098", "O -1.690 0.976 2.721", "O 1.690 0.976 2.722", "O -0.001 -1.951 2.722", "O 0.000 -1.931 -2.748", "O 1.654 -2.922 0.005", "O 1.672 0.966 -2.748", "O 3.359 0.029 0.005", "O -1.655 -2.923 0.005", "O -1.704 2.894 0.005", "O 1.704 2.895 0.005", "O -3.359 0.029 0.005", "O -1.673 0.966 -2.749"]}, "run_times": ["r²SCAN relaxation of the perfect crystal, in the DFT code (4 atoms): 13 s on 8 vCPUs (AMD EPYC).", "r²SCAN relaxation of a fault, with single points of it and of the perfect crystal, in the DFT code, 2 runs (18 to 38 atoms): 54 to 110 s each on 16 vCPUs (AMD EPYC).", "a search of a guest's sites and forms on the learned potential PET-MAD (216 atoms): 143 s on 16 vCPUs (AMD EPYC).", "r²SCAN runs of the wide cell without a guest, in the DFT code, 2 runs (216 atoms): 48 to 176 s each on 16 vCPUs (AMD EPYC, Intel Xeon).", "r²SCAN relaxation and single point of a guest at one site, in the DFT code, 6 runs (216 atoms): 521 to 1,670 s each on 16 vCPUs (Intel Xeon).", "HSE06 single points on r²SCAN's structures, in the DFT code (216 atoms): 72 s on one H100.", "PBEsol search for the perfect crystal's volume, in the DFT code (4 atoms): 4 s on 8 vCPUs (AMD EPYC).", "PBEsol single points on r²SCAN's structures, in the DFT code, 3 runs (216 atoms): 304 to 753 s each on 16 vCPUs (AMD EPYC, Intel Xeon, Intel Xeon 6975P-C)."]}